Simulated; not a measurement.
{"formula": "Y2Rh6Si", "space_group": "Fm-3m", "property": "electric field gradients and quadrupole couplings", "method": {"name": "r²SCAN", "program": "dft", "known_error": "In our tests on 74 crystals, 83 quadrupole couplings of various elements lay typically 10% from the measured ones, and within 25% four times in five, though small ones can be far off."}, "notes": ["The gradients are for atoms at rest. Vzz is the tensor's principal value of largest size."], "structure": {"cell": {"a": 8.391}, "sites": [["Y", "8c", 0.25, 0.25, 0.25], ["Rh", "24e", 0.2707, 0, 0], ["Si", "4a", 0, 0, 0]], "relaxed_in": "r²SCAN", "starting_structure": "a guess, made by putting other elements into another crystal's structure, and relaxing or resizing it with learned potentials"}, "values": {"sites": {"Y": {"Vzz_1e21_V_per_m2": 0.0}, "Rh": {"Vzz_1e21_V_per_m2": -3.08, "asymmetry": 0.0, "Vzz_axis": "along ⟨100⟩ (towards a neighbouring Si)"}, "Si": {"Vzz_1e21_V_per_m2": 0.0}}}, "ground_state": {"method": "r²SCAN", "program": "dft", "energy_above_hull_meV_per_atom": 2, "magnetic_order": "none"}, "notes_on_the_results": {"notes": ["Among the atoms of Rh, Vzz lies along 3 different directions.", "By Löwdin's projections, Rh's d orbitals hold 8.38 electrons, and dxy + dx²−y² − (dxz + dyz)/2 − dz² is +0.15, with z along the axis of Vzz. These counts move charge from anions to cations, so they compare only between sites with like neighbours, and to about 0.03 electron. A positive imbalance makes Vzz more positive, but uneven p orbitals, which aren't counted, often outweigh it."]}, "run_times": {"this_property": ["r²SCAN single point with electric field gradients, 2 runs (9 atoms): 11 s (11×11×11 k-mesh) and 18 s (14×14×14 k-mesh) on 4 vCPUs (AMD EPYC).", "r²SCAN single point (9 atoms, 9×9×9 k-mesh): 8 s on 4 vCPUs (AMD EPYC).", "Together these used 2.5 vCPU-minutes."]}}